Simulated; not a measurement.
{"series": "The wires of TaP (TaAs type) along [110]", "what_changes": "the diameter, and with it the cross-section's shape and any surplus element", "about": "These values are gathered from the members' own records, and the series may have further members that aren't given here. A pair of members is compared in the methods that have both. The methods disagree on it if two put it in opposite orders, each by more than any stated margin, and it's otherwise too close to tell if one is within that margin. Signs are counted likewise. A percentage is null where the mean size is within the margin. Agreement between methods doesn't show that they're right.", "quantities": [{"quantity": "the ballistic conductance per area along [110], in 1/(fΩ m²)", "methods_and_checks": [{"for": ["0.41 nm, of Ta2P2", "1.57 nm, of Ta29P29"], "about": "Plane-wave DFT in VASP, for perfect, free-standing cuts through the crystal, relaxed in r²SCAN in their shortest repeat, and scaled to each other method's lattice. Sizes are nominal. The ballistic conductance counts the open channels at 300 K, and isn't a resistivity. It hasn't been checked against measurements."}, {"for": ["0.65 nm, of Ta5P5", "0.77 nm, of Ta7P7", "0.92 nm, of Ta10P10", "1.24 nm, of Ta18P18"], "about": "Plane-wave DFT in VASP, for perfect, free-standing cuts through the crystal, relaxed in r²SCAN in their shortest repeat, and scaled to each other method's lattice. PBEsol+SOC has spin–orbit coupling. Sizes are nominal. The ballistic conductance counts the open channels at 300 K, and isn't a resistivity. It hasn't been checked against measurements."}], "members": [{"member": "0.41 nm, of Ta2P2", "note": "It has moments in r²SCAN, unlike the bulk in these runs. r²SCAN tends to overestimate a metal's moments, so they may be too large or spurious.", "r²SCAN": 1.16, "PBEsol": 1.19, "RPBE": 1.14}, {"member": "0.65 nm, of Ta5P5", "note": "An atom moved by 1.0 Å from the ideal cut, so this has partly rebuilt itself, and may no longer have the named faces or the crystal's packing.", "r²SCAN": 0.781, "PBEsol": 0.778, "RPBE": 0.803, "PBEsol+SOC": 0.777}, {"member": "0.77 nm, of Ta7P7", "note": "An atom moved by 1.6 Å from the ideal cut, so this has partly rebuilt itself, and may no longer have the named faces or the crystal's packing.", "r²SCAN": 0.394, "PBEsol": 0.413, "RPBE": 0.399, "PBEsol+SOC": 0.4}, {"member": "0.92 nm, of Ta10P10", "r²SCAN": 0.368, "PBEsol": 0.368, "RPBE": 0.372, "PBEsol+SOC": 0.368}, {"member": "1.24 nm, of Ta18P18", "note": "An atom moved by 1.8 Å from the ideal cut, so this has partly rebuilt itself, and may no longer have the named faces or the crystal's packing. One of PBEsol's two first relaxations ran out of steps, and might have ended lower.", "r²SCAN": 0.282, "PBEsol": 0.318, "RPBE": 0.297, "PBEsol+SOC": 0.282}, {"member": "1.57 nm, of Ta29P29", "note": "An atom moved by 0.6 Å from the ideal cut, so this has partly rebuilt itself, and may no longer have the named faces or the crystal's packing. It has moments in r²SCAN, unlike the bulk in these runs. r²SCAN tends to overestimate a metal's moments, so they may be too large or spurious. In r²SCAN two starts ended in different states of the spins. ", "r²SCAN": 0.193, "PBEsol": 0.218, "RPBE": 0.217}], "agreement": {"margin": 0.002, "all methods": {"on_each_member's_sign": {"agree": 6, "disagree": 0}, "on_each_pair's_order": {"agree": 15, "disagree": 0}}, "PBEsol against r²SCAN": {"on_each_member's_sign": {"agree": 6, "disagree": 0}, "on_each_pair's_order": {"agree": 15, "disagree": 0}, "mean_difference": 0.0178, "mean_absolute_difference_as_percent_of_the_mean_size": 3.6, "mean_absolute_difference_in_changes_between_members_as_percent_of_their_mean_size": 4.6}, "RPBE against r²SCAN": {"on_each_member's_sign": {"agree": 6, "disagree": 0}, "on_each_pair's_order": {"agree": 15, "disagree": 0}, "mean_difference": 0.00833, "mean_absolute_difference_as_percent_of_the_mean_size": 2.8, "mean_absolute_difference_in_changes_between_members_as_percent_of_their_mean_size": 4.5}, "PBEsol+SOC against r²SCAN": {"on_each_member's_sign": {"agree": 4, "disagree": 0}, "on_each_pair's_order": {"agree": 6, "disagree": 0}, "mean_difference": 0.0005, "mean_absolute_difference_as_percent_of_the_mean_size": 0.5, "mean_absolute_difference_in_changes_between_members_as_percent_of_their_mean_size": 2.0}}}, {"quantity": "the excess energy over the bulk and any surplus element, for the nominal surface, in J/m²", "methods_and_checks": [{"for": ["0.41 nm, of Ta2P2", "1.57 nm, of Ta29P29"], "about": "Plane-wave DFT in VASP, for perfect, free-standing cuts through the crystal, relaxed in r²SCAN in their shortest repeat, and scaled to each other method's lattice. Sizes are nominal. The ballistic conductance counts the open channels at 300 K, and isn't a resistivity. It hasn't been checked against measurements."}, {"for": ["0.65 nm, of Ta5P5", "0.77 nm, of Ta7P7", "0.92 nm, of Ta10P10", "1.24 nm, of Ta18P18"], "about": "Plane-wave DFT in VASP, for perfect, free-standing cuts through the crystal, relaxed in r²SCAN in their shortest repeat, and scaled to each other method's lattice. PBEsol+SOC has spin–orbit coupling. Sizes are nominal. The ballistic conductance counts the open channels at 300 K, and isn't a resistivity. It hasn't been checked against measurements."}], "members": [{"member": "0.41 nm, of Ta2P2", "note": "It has moments in r²SCAN, unlike the bulk in these runs. r²SCAN tends to overestimate a metal's moments, so they may be too large or spurious.", "r²SCAN": 2.05, "PBEsol": 2.36, "RPBE": 1.79}, {"member": "0.65 nm, of Ta5P5", "note": "An atom moved by 1.0 Å from the ideal cut, so this has partly rebuilt itself, and may no longer have the named faces or the crystal's packing.", "r²SCAN": 1.65, "PBEsol": 1.88, "RPBE": 1.38}, {"member": "0.77 nm, of Ta7P7", "note": "An atom moved by 1.6 Å from the ideal cut, so this has partly rebuilt itself, and may no longer have the named faces or the crystal's packing.", "r²SCAN": 1.89, "PBEsol": 2.09, "RPBE": 1.59}, {"member": "0.92 nm, of Ta10P10", "r²SCAN": 2.41, "PBEsol": 2.63, "RPBE": 2.09}, {"member": "1.24 nm, of Ta18P18", "note": "An atom moved by 1.8 Å from the ideal cut, so this has partly rebuilt itself, and may no longer have the named faces or the crystal's packing. One of PBEsol's two first relaxations ran out of steps, and might have ended lower.", "r²SCAN": 1.99, "PBEsol": 2.18, "RPBE": 1.68}, {"member": "1.57 nm, of Ta29P29", "note": "An atom moved by 0.6 Å from the ideal cut, so this has partly rebuilt itself, and may no longer have the named faces or the crystal's packing. It has moments in r²SCAN, unlike the bulk in these runs. r²SCAN tends to overestimate a metal's moments, so they may be too large or spurious. In r²SCAN two starts ended in different states of the spins. ", "r²SCAN": 2.5, "PBEsol": 2.69, "RPBE": 2.17}], "agreement": {"margin": 0.03, "all methods": {"on_each_member's_sign": {"agree": 6, "disagree": 0}, "on_each_pair's_order": {"agree": 15, "disagree": 0}}, "PBEsol against r²SCAN": {"on_each_member's_sign": {"agree": 6, "disagree": 0}, "on_each_pair's_order": {"agree": 15, "disagree": 0}, "mean_difference": 0.223, "mean_absolute_difference_as_percent_of_the_mean_size": 10.7, "mean_absolute_difference_in_changes_between_members_as_percent_of_their_mean_size": 12.6}, "RPBE against r²SCAN": {"on_each_member's_sign": {"agree": 6, "disagree": 0}, "on_each_pair's_order": {"agree": 15, "disagree": 0}, "mean_difference": -0.298, "mean_absolute_difference_as_percent_of_the_mean_size": 14.3, "mean_absolute_difference_in_changes_between_members_as_percent_of_their_mean_size": 8.7}}}]}